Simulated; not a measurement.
{"property": "nucleation of a metal on a surface: a small cluster, flat against heaped", "metal": "Sn", "atoms": 3, "substrate": "TiN(111), with a full layer of F in the places of the next N", "series": ["Sn clusters on TiN(111), with a full layer of F in the places of the next N, by the number of atoms", "Clusters of 3 atoms on TiN(111), with a full layer of F in the places of the next N, by the metal", "Clusters of 3 Sn atoms, by the substrate"], "slab": "The slab was cut from the bulk crystal, with 7 atomic layers, of which 4 are Ti. The lowest 3 are held at the bulk's places. A held layer of O covers its back. Its cell has 108 atoms. The full, ordered layer is an idealised ending.", "method": "Plane-wave PAW DFT, with a dipole correction, a 3×3 k-mesh and 0.15 eV of Gaussian smearing, from which the energies are extrapolated to none. r²SCAN+rVV10 (cutoff 570 eV) chose the structures. RPBE (510 eV) and PBEsol (510 eV) relaxed those again wherever they give a value, with no wider search. All are on r²SCAN+rVV10's lattice. In the DFT code each final energy had a search for lower electronic states with collinear spins, which doesn't try every magnetic order. There is no spin–orbit, zero-point or thermal term, and no vibrations were calculated. The free atom is in each method's lowest state, which needn't be the real atom's.", "search": "The learned potentials PET-MAD-S v1.6.0 and PET-OMat-S v1.0.0 (with D3) and a third one relaxed 370 random, grown and altered starts, and any that split or came within 4.3 Å of its periodic image was dropped. r²SCAN+rVV10 at 450 eV on a 2×2 k-mesh shifted off Γ began to relax 16 of their low structures, and went on with 8, of which 4 had the full settings. A potential also chose some of the relaxations' steps, but every structure here ends on DFT's own forces (at most 0.06 eV/Å, or 0.08 in the other relaxed methods).", "definitions": "A cluster is heaped if an atom sits on top of others, or stands over 1.2 Å above one and clearly further from the slab, so an upright one counts. Any other is called flat, and can be tilted, puckered or even three-dimensional. Either may be a saddle. One under which a bond of the slab has parted counts apart, as reacted. Reactions, alloying and defects weren't searched for. But for their difference, the energies are of the lower of flat and heaped, and a positive binding is a gain.", "known_errors": "This method missed our own marks against measurements. In r²SCAN+rVV10, dimers' binding on metals had a median error of 47% (0.09 eV; always guessing the measured median gives 34%), too strong in 6 of 14, with the right sign in 10 of 11 changes over 0.1 eV. Lone atoms' binding, nearly all on metals, had a median error of 26% (0.53 eV; always guessing the measured median gives 15%), too strong in 21 of 26, with the right sign in 48 of 62 changes over 0.1 eV. Whether the flat cluster of six is the lower gave the observed wetting in 50 of 59 pairs, and wrongly said 'wets' in 9 and 'does not wet' in 0, while guessing that metals alone are wetted gets 50. No nitride, silica or passivated face was among these. A search of twice the effort from another seed, on 25 random pairs of this sort, ended over 0.1 eV lower for 8 of 129 structures and as much higher for 1 (by at most 1.2 eV, or 11% of that one's binding against free atoms). It found 6 forms that the first hadn't, and missed 3. With a denser mesh (and a metal one layer thicker) or a wider sheet, the binding per atom of 12 clusters of four against free atoms moved by at most 0.09 eV (2%). Heaped less flat moved by at most 0.11 eV (10% of its mean size), but for one case whose new search missed the lowest heap, by 2.0 eV.", "doubts": ["Some of these results are doubtful; see the notes after them."], "energies_eV": {"heaped less flat, for the whole cluster (positive if flat is lower)": {"r²SCAN+rVV10": 0.08, "RPBE": 0.0, "PBEsol": 0.01}, "binding per atom, against lone adatoms": {"r²SCAN+rVV10": 1.63, "RPBE": 1.61, "PBEsol": 1.79}, "binding of the last atom, against a lone adatom": {"r²SCAN+rVV10": 2.79, "RPBE": 2.62, "PBEsol": 3.02}, "binding per atom, against free atoms": {"r²SCAN+rVV10": 2.02, "RPBE": 1.72, "PBEsol": 2.07}}, "agreement_on_the_sign": {"heaped less flat, for the whole cluster (positive if flat is lower)": "too close to tell, as a value is within 0.05 eV of zero", "binding per atom, against lone adatoms": "all 3 methods agree"}, "structures_in_r²SCAN+rVV10": {"surface_cell_ang": [[10.35, 0.0], [-5.17, 8.96]], "flat": {"shape": "planar", "raised_atoms": 0, "distances_between_neighbours_ang": [2.83, 2.84, 2.84], "each_atom's_nearest_in_the_slab_ang": ["F 3.42", "F 3.32", "F 3.37"], "heights_over_the_clean_slab's_highest_atom_but_H_ang": [3.37, 3.27, 3.26], "largest_move_of_a_slab_atom_but_H_ang": 0.03, "bader_charge_e": 0.11, "atoms'_Hirshfeld_moments_muB": [0.7, 0.7, 0.7], "moment_of_the_cell_muB": 2.0, "work_function_eV": 4.37, "binding_within_the_cluster_lifted_off_and_frozen_eV": 5.64, "binding_of_that_frozen_cluster_to_the_slab_eV": 0.42, "distance_to_its_periodic_image_ang": 7.6, "atoms_from_its_middle_ang": ["Sn -0.28 -1.61 0.07", "Sn -1.26 1.05 -0.03", "Sn 1.53 0.57 -0.04"], "nearest_slab_atoms_ang": ["F -0.84 1.42 -3.30", "F 1.76 -0.09 -3.33", "F -0.84 -1.60 -3.30"]}, "heaped": {"shape": "planar", "raised_atoms": 1, "distances_between_neighbours_ang": [2.83, 2.83, 2.84], "each_atom's_nearest_in_the_slab_ang": ["F 5.66", "F 3.34", "F 3.59"], "heights_over_the_clean_slab's_highest_atom_but_H_ang": [5.64, 3.2, 3.19], "largest_move_of_a_slab_atom_but_H_ang": 0.02, "bader_charge_e": 0.07, "atoms'_Hirshfeld_moments_muB": [0.7, 0.6, 0.6], "moment_of_the_cell_muB": 2.0, "work_function_eV": 4.34, "binding_within_the_cluster_lifted_off_and_frozen_eV": 5.64, "binding_of_that_frozen_cluster_to_the_slab_eV": 0.34, "distance_to_its_periodic_image_ang": 7.5, "atoms_from_its_middle_ang": ["Sn 0.03 0.02 1.63", "Sn 0.66 -1.26 -0.81", "Sn -0.69 1.24 -0.82"], "nearest_slab_atoms_ang": ["F 0.24 -0.42 -4.01", "F -2.34 1.06 -4.01", "F 0.25 2.56 -4.04"]}}, "lone_adatom": {"binding_against_the_free_atom_eV": {"r²SCAN+rVV10": 0.39, "RPBE": 0.11, "PBEsol": 0.29}, "in_r²SCAN+rVV10": {"each_atom's_nearest_in_the_slab_ang": ["F 2.50"], "heights_over_the_clean_slab's_highest_atom_but_H_ang": [2.52], "largest_move_of_a_slab_atom_but_H_ang": 0.06, "bader_charge_e": 0.19, "atoms'_Hirshfeld_moments_muB": [1.7], "moment_of_the_cell_muB": 1.9, "work_function_eV": 4.16}}, "free_atom's_unpaired_electrons": {"r²SCAN+rVV10": 2.0, "RPBE": 2.0, "PBEsol": 2.0}, "clean_slab_in_r²SCAN+rVV10": {"work_function_eV": 4.28}, "other_runs": "Those of the lone adatom, the clean slab and the other references are in this pair's record of two atoms, and each smaller cluster's in its own.", "notes_on_the_results": {"doubts": ["With 1 Sn a reacted structure lies lower in r²SCAN+rVV10, so the intact ones that the energies use are only metastable.", "The program questioned the state or energy of the free atom in PBEsol (fractionally_occupied_shell)."]}, "run_times": ["relaxations with a learned potential, and not DFT, 4 runs (111 atoms): 1 to 15 s each on one shared H100.", "search for a cluster's structures on the learned potential PET-MAD-S v1.6.0 (111 atoms): 442 s on 8 vCPUs (AMD EPYC).", "search for a cluster's structures on the learned potential PET-OMat-S v1.0.0 (111 atoms): 373 s on 8 vCPUs (AMD EPYC).", "r²SCAN+rVV10 points of a first look at a cluster, in the DFT code, 9 runs (111 atoms): 10 to 16 s each on one H100.", "r²SCAN+rVV10 points of a first look at a cluster (first steps chosen on PET-MAD-S v1.6.0, corrected to them), in the DFT code, 3 runs (111 atoms): 19 to 28 s each on one H100.", "r²SCAN+rVV10 points of a first look at a cluster (first steps chosen on PET-OMat-S v1.0.0, corrected to them), in the DFT code, 4 runs (111 atoms): 17 to 23 s each on one H100.", "r²SCAN+rVV10 points that relax a cluster (first steps chosen on PET-OMat-S v1.0.0, corrected to them), in the DFT code (111 atoms): 95 s on one H100.", "r²SCAN+rVV10 points that relax a cluster (first steps chosen on PET-MAD-S v1.6.0, corrected to them), in the DFT code (111 atoms): 32 s on one H100.", "r²SCAN+rVV10 points that relax a cluster, with the search for lower states (first steps chosen on PET-OMat-S v1.0.0, corrected to them), in the DFT code (111 atoms): 439 s on one H100.", "r²SCAN+rVV10 points that relax a cluster, with the search for lower states, in the DFT code, 4 runs (111 atoms): 124 to 236 s each on one H100.", "RPBE points that relax a cluster, with the search for lower states, in the DFT code, 2 runs (111 atoms): 53 to 55 s each on one H100.", "PBEsol points that relax a cluster, with the search for lower states, in the DFT code, 2 runs (111 atoms): 41 to 48 s each on one H100.", "r²SCAN+rVV10 single points of a cluster lifted off its slab, with the search for lower states, in the DFT code, 2 runs (3 atoms): 10 to 11 s each on one H100."]}